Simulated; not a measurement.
{"formula": "Ba2GeBi2", "space_group": "P2_1/c", "property": "band gap", "method": {"name": "HSE06, without phonons or spin–orbit coupling, but for the values that name the coupling", "program": "dft", "known_error": "In our tests on 27 semiconductors to which it gave under 1 eV, HSE06 missed the measured gap by 0.2 eV on average."}, "notes": ["HSE06's band edges were sought on its k-mesh, at points where the ground state's bands lie at or near their edges, and where its own levels pointed to a narrower gap. So a place that symmetry doesn't fix is usually taken from those bands, and is only rough.", "The change that spin–orbit coupling makes to the gap is from HSE06 made self-consistent with it.", "In our tests on 16 gaps under 4 eV, HSE06 with the coupling was 0.2 eV narrower than measured on average, and it can be 1 eV narrower in an ionic crystal.", "Coordinates of k are in the reciprocal axes of the conventional cell.", "The remaining notes are on the crystal's structure and ground state.", "The ground state's two gaps alone don't show whether spin–orbit coupling has inverted the bands."], "caution": "Some of these results are doubtful; see the notes after them.", "values": {"band_gap_eV": 0.44, "gap_type": "indirect", "valence_top_at": "Γ", "conduction_bottom_at": "near k = (0.17, 0, 0.37)", "least_direct_gap_eV": 0.65, "least_direct_gap_at": "Γ", "band_gap_with_spin_orbit_eV": 0.29, "least_direct_gap_with_spin_orbit_eV": 0.47}, "structure": {"cell": {"a": 9.378, "b": 10.249, "c": 8.184, "beta": 106.06}, "sites": [["Ba", "4e", 0.0119, 0.1401, 0.255], ["Ba", "4e", 0.4886, 0.1631, 0.1141], ["Ge", "4e", 0.3706, 0.5338, 0.977], ["Bi", "4e", 0.2385, 0.0992, 0.6817], ["Bi", "4e", 0.2427, 0.6056, 0.6527]], "relaxed_in": "r²SCAN+rVV10", "starting_structure": "a guess, made by putting other elements into another crystal's structure, and relaxing or resizing it with learned potentials"}, "ground_state": {"method": "r²SCAN+rVV10", "program": "dft", "energy_above_hull_meV_per_atom": 31, "band_gap_eV": 0.27, "band_gap_with_spin_orbit_eV": 0.16, "magnetic_order": "none"}, "notes_on_the_results": {"notes": ["In so narrow a gap the coupling may have inverted the bands, which this calculation doesn't check."]}, "run_times": {"this_property": ["HSE06 single point with band energies, 2 runs (20 atoms, 12 k-points, bands at 5 k-points): 25 to 34 s each on 32 vCPUs (AMD EPYC).", "HSE06 single point with band energies, 2 runs (20 atoms, 6 k-points): 33 s (bands at 6 k-points) and 37 s (bands at 5 k-points) on 16 vCPUs (AMD EPYC).", "HSE06+SOC single point with band energies, 2 runs (20 atoms, 12 k-points): 2.5 min (bands at 1 k-point) and 4.6 min (bands at 5 k-points) on 32 vCPUs (AMD EPYC).", "Together these used 4.6 vCPU-hours."]}}